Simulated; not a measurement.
{"series": "Diffusion of Pb along grain boundaries of Ru (hcp)", "what_changes": "the boundary", "about": "These values are gathered from the members' own records, and the series may have further members that aren't given here. A pair of members is compared in the methods that have both. The methods disagree on it if two put it in opposite orders, each by more than any stated margin, and it's otherwise too close to tell if one is within that margin. Signs are counted likewise. A percentage is null where the mean size is within the margin. Agreement between methods doesn't show that they're right.", "quantities": [{"quantity": "activation energy in the easiest direction, in eV", "methods_and_checks": ["r²SCAN forms and saddles in the DFT code, from a learned potential's search, with the other methods as single points on those structures, scaled to their own lattices. They're at 0 K, with one defect in a small periodic cell. Each activation energy counts from the lowest state in its own cell, so a boundary that binds the mover can have a higher one than the crystal and still carry more. H, B, C, N and O were made to travel only as interstitials. This sort missed its lab check, of activation energies in metals. Differences between guests in one metal were off by 0.41 eV, or 148% of their measured size. Differences between metals' self-diffusion were off by 0.50 eV, or 54% of their measured size. Most guests' measurements are of the triple product, which includes segregation, and were compared with the route's top over the guest in the perfect crystal. The median of three of our higher-energy boundaries stood for a polycrystal. Each was taken in its easiest direction, though a real polycrystal needs the harder ones too."], "members": [{"member": "(10-11)[1-210] symmetric tilt boundary", "r²SCAN": 3.38, "PBEsol": 3.62, "RPBE": 3.16}, {"member": "(11-22)[1-100] symmetric tilt boundary", "r²SCAN": 3.62, "PBEsol": 3.82, "RPBE": 3.36}, {"member": "(10-12)[1-210] symmetric tilt boundary", "r²SCAN": 3.44, "PBEsol": 3.72, "RPBE": 3.21}, {"member": "(11-21)[1-100] symmetric tilt boundary", "r²SCAN": 3.04, "PBEsol": 3.26, "RPBE": 2.83}, {"member": "Σ7 (21-30)[0001] symmetric tilt boundary", "note": "For Pb as an interstitial, or on a site beside an interstitial Ru atom, at the boundary: in this narrow cell it can travel through its periodic image, by a closed row of displaced atoms or by leaving a part of itself behind, which is no lone defect's route. Such forms, and the hops whose proposed paths do so, were set aside. ", "r²SCAN": 3.43, "PBEsol": 3.64, "RPBE": 3.25}], "agreement": {"margin": 0.05, "all methods": {"on_each_member's_sign": {"agree": 5, "disagree": 0}, "on_each_pair's_order": {"agree": 7, "disagree": 0, "too_close_to_tell": 3}}, "PBEsol against r²SCAN": {"on_each_member's_sign": {"agree": 5, "disagree": 0}, "on_each_pair's_order": {"agree": 8, "disagree": 0, "too_close_to_tell": 2}, "mean_difference": 0.23, "mean_absolute_difference_as_percent_of_the_mean_size": 6.8, "mean_absolute_difference_in_changes_between_members_as_percent_of_their_mean_size": 15.6}, "RPBE against r²SCAN": {"on_each_member's_sign": {"agree": 5, "disagree": 0}, "on_each_pair's_order": {"agree": 7, "disagree": 0, "too_close_to_tell": 3}, "mean_difference": -0.22, "mean_absolute_difference_as_percent_of_the_mean_size": 6.5, "mean_absolute_difference_in_changes_between_members_as_percent_of_their_mean_size": 14.8}}}, {"quantity": "segregation energy of the lowest state, in eV (negative where it's bound)", "methods_and_checks": ["r²SCAN forms and saddles in the DFT code, from a learned potential's search, with the other methods as single points on those structures, scaled to their own lattices. They're at 0 K, with one defect in a small periodic cell. Each activation energy counts from the lowest state in its own cell, so a boundary that binds the mover can have a higher one than the crystal and still carry more. H, B, C, N and O were made to travel only as interstitials. This sort missed its lab check, of activation energies in metals. Differences between guests in one metal were off by 0.41 eV, or 148% of their measured size. Differences between metals' self-diffusion were off by 0.50 eV, or 54% of their measured size. Most guests' measurements are of the triple product, which includes segregation, and were compared with the route's top over the guest in the perfect crystal. The median of three of our higher-energy boundaries stood for a polycrystal. Each was taken in its easiest direction, though a real polycrystal needs the harder ones too."], "members": [{"member": "(10-11)[1-210] symmetric tilt boundary", "r²SCAN": -0.38, "PBEsol": -0.4, "RPBE": -0.37}, {"member": "(11-22)[1-100] symmetric tilt boundary"}, {"member": "(10-12)[1-210] symmetric tilt boundary", "r²SCAN": -0.81, "PBEsol": -0.85, "RPBE": -0.8}, {"member": "(11-21)[1-100] symmetric tilt boundary"}, {"member": "Σ7 (21-30)[0001] symmetric tilt boundary", "note": "For Pb as an interstitial, or on a site beside an interstitial Ru atom, at the boundary: in this narrow cell it can travel through its periodic image, by a closed row of displaced atoms or by leaving a part of itself behind, which is no lone defect's route. Such forms, and the hops whose proposed paths do so, were set aside. ", "r²SCAN": -2.14, "PBEsol": -2.19, "RPBE": -2.06}]}, {"quantity": "activation energy in the easiest direction less the perfect crystal's, in eV", "methods_and_checks": ["r²SCAN forms and saddles in the DFT code, from a learned potential's search, with the other methods as single points on those structures, scaled to their own lattices. They're at 0 K, with one defect in a small periodic cell. Each activation energy counts from the lowest state in its own cell, so a boundary that binds the mover can have a higher one than the crystal and still carry more. H, B, C, N and O were made to travel only as interstitials. This sort missed its lab check, of activation energies in metals. Differences between guests in one metal were off by 0.41 eV, or 148% of their measured size. Differences between metals' self-diffusion were off by 0.50 eV, or 54% of their measured size. Most guests' measurements are of the triple product, which includes segregation, and were compared with the route's top over the guest in the perfect crystal. The median of three of our higher-energy boundaries stood for a polycrystal. Each was taken in its easiest direction, though a real polycrystal needs the harder ones too."], "members": [{"member": "(10-11)[1-210] symmetric tilt boundary", "r²SCAN": -1.19, "PBEsol": -1.24, "RPBE": -1.09}, {"member": "(11-22)[1-100] symmetric tilt boundary", "r²SCAN": -0.96, "PBEsol": -1.04, "RPBE": -0.89}, {"member": "(10-12)[1-210] symmetric tilt boundary", "r²SCAN": -1.13, "PBEsol": -1.14, "RPBE": -1.04}, {"member": "(11-21)[1-100] symmetric tilt boundary", "r²SCAN": -1.54, "PBEsol": -1.6, "RPBE": -1.41}, {"member": "Σ7 (21-30)[0001] symmetric tilt boundary", "note": "For Pb as an interstitial, or on a site beside an interstitial Ru atom, at the boundary: in this narrow cell it can travel through its periodic image, by a closed row of displaced atoms or by leaving a part of itself behind, which is no lone defect's route. Such forms, and the hops whose proposed paths do so, were set aside. ", "r²SCAN": -1.15, "PBEsol": -1.22, "RPBE": -1.0}], "agreement": {"margin": 0.05, "all methods": {"on_each_member's_sign": {"agree": 5, "disagree": 0}, "on_each_pair's_order": {"agree": 7, "disagree": 0, "too_close_to_tell": 3}}, "PBEsol against r²SCAN": {"on_each_member's_sign": {"agree": 5, "disagree": 0}, "on_each_pair's_order": {"agree": 8, "disagree": 0, "too_close_to_tell": 2}, "mean_difference": -0.054, "mean_absolute_difference_as_percent_of_the_mean_size": 4.5, "mean_absolute_difference_in_changes_between_members_as_percent_of_their_mean_size": 13.1}, "RPBE against r²SCAN": {"on_each_member's_sign": {"agree": 5, "disagree": 0}, "on_each_pair's_order": {"agree": 7, "disagree": 0, "too_close_to_tell": 3}, "mean_difference": 0.108, "mean_absolute_difference_as_percent_of_the_mean_size": 9.0, "mean_absolute_difference_in_changes_between_members_as_percent_of_their_mean_size": 16.4}}}, {"quantity": "activation energy of that mover's dilute flux in the easiest direction less the perfect crystal's, in eV (with the segregation energy counted)", "methods_and_checks": ["r²SCAN forms and saddles in the DFT code, from a learned potential's search, with the other methods as single points on those structures, scaled to their own lattices. They're at 0 K, with one defect in a small periodic cell. Each activation energy counts from the lowest state in its own cell, so a boundary that binds the mover can have a higher one than the crystal and still carry more. H, B, C, N and O were made to travel only as interstitials. This sort missed its lab check, of activation energies in metals. Differences between guests in one metal were off by 0.41 eV, or 148% of their measured size. Differences between metals' self-diffusion were off by 0.50 eV, or 54% of their measured size. Most guests' measurements are of the triple product, which includes segregation, and were compared with the route's top over the guest in the perfect crystal. The median of three of our higher-energy boundaries stood for a polycrystal. Each was taken in its easiest direction, though a real polycrystal needs the harder ones too."], "members": [{"member": "(10-11)[1-210] symmetric tilt boundary", "r²SCAN": -1.57, "PBEsol": -1.63, "RPBE": -1.46}, {"member": "(11-22)[1-100] symmetric tilt boundary", "r²SCAN": -1.67, "PBEsol": -1.77, "RPBE": -1.56}, {"member": "(10-12)[1-210] symmetric tilt boundary", "r²SCAN": -1.95, "PBEsol": -1.99, "RPBE": -1.84}, {"member": "(11-21)[1-100] symmetric tilt boundary", "r²SCAN": -2.13, "PBEsol": -2.2, "RPBE": -1.98}, {"member": "Σ7 (21-30)[0001] symmetric tilt boundary", "note": "For Pb as an interstitial, or on a site beside an interstitial Ru atom, at the boundary: in this narrow cell it can travel through its periodic image, by a closed row of displaced atoms or by leaving a part of itself behind, which is no lone defect's route. Such forms, and the hops whose proposed paths do so, were set aside. ", "r²SCAN": -3.29, "PBEsol": -3.41, "RPBE": -3.06}], "agreement": {"margin": 0.05, "all methods": {"on_each_member's_sign": {"agree": 5, "disagree": 0}, "on_each_pair's_order": {"agree": 10, "disagree": 0}}, "PBEsol against r²SCAN": {"on_each_member's_sign": {"agree": 5, "disagree": 0}, "on_each_pair's_order": {"agree": 10, "disagree": 0}, "mean_difference": -0.078, "mean_absolute_difference_as_percent_of_the_mean_size": 3.7, "mean_absolute_difference_in_changes_between_members_as_percent_of_their_mean_size": 5.1}, "RPBE against r²SCAN": {"on_each_member's_sign": {"agree": 5, "disagree": 0}, "on_each_pair's_order": {"agree": 10, "disagree": 0}, "mean_difference": 0.142, "mean_absolute_difference_as_percent_of_the_mean_size": 6.7, "mean_absolute_difference_in_changes_between_members_as_percent_of_their_mean_size": 7.2}}}]}